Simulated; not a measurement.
{"what": "One Ar atom of 25 eV hits β-Si₃N₄(0001) with 6.0 NH₂ and 6.0 NH per nm², after adding 2.7 HCl per nm², along the normal, as an ion from a plasma would", "aimed_at": "a point 0.1 Å from the highest Si atom", "series": "Other records change one of the energy, the projectile, the angle, the aim and the surface.", "method": "Born–Oppenheimer dynamics on r²SCAN forces from plane-wave PAW DFT in VASP, at a cutoff of 400 eV, with the PAW files Si_GW, N_GW_new, H_GW, Cl_h and Ar_GW, the Γ point, Gaussian smearing of 0.08 eV and no dipole correction. Our script moved the atoms by velocity Verlet, with a varying time step. The slab was relaxed in r²SCAN, to forces of 0.03 eV/Å, and starts at rest, with no thermal or zero-point motion. The Ar arrives as a neutral atom with 25 eV far from the surface, and stands for an ion that has been neutralised on its way in. The atoms at the slab's back are on weak springs, with friction and a mass of at least 16 daltons, so that they take up the shock as a deep solid would. Atoms over 4.9 Å to the side of the first contact have a weaker friction, which takes up what would have spread sideways, unless the projectile has touched them or they're off their sites. Spin-polarised states are tried as atoms come loose. They're also tried every 70 steps while a bond is broken. From 235 fs on, up to 32 more trials come every four steps while a recoil of B, C, N, O, S, Se, Mo or W that has been torn from its bonds has no moment, or has come back with a high spin (when a lower one is tried), and up to 20 of them every ten steps while a bond is broken and there's no spin. A torn recoil counts as loose. If a trial's state is lower, and the atom or group that gains the moment is loose, that gets the difference back as motion, having been pulled back by too high a state. Otherwise the difference is lost. Whatever comes clear of the slab is taken out of the cell, and its energy is corrected for the rest of its way by calculating it and the slab apart. The run ends 60 fs after the last atom had 1 eV or was on its way out, or at a limit of time or steps. It goes on for up to 510 fs after the hardest collision while a halogen, or a projectile heavier than He, is driven in and most of the energy is potential, since it may then rebound. If a bond has changed, an atom other than H is over 2 Å from its place, or the slab has gained or lost an atom, it's then relaxed with its back held, which is a sudden quench.", "surface": "The slab was cut from the bulk crystal, with five atomic planes. Its lowest layers are held at the bulk's places, and their cut bonds are capped with H. Its top was annealed with the learned potential PET-MAD-S 1.6, and r²SCAN+rVV10 then chose among several forms. The crystal's own narrow channels run straight through the slab, to its held back. The modified layer is the lowest of 6,418 structures that a search on learned potentials tried, of which r²SCAN+rVV10 in our DFT code relaxed and ranked the best. It needn't be the form that a plasma leaves. The cell is Si₄₅Cl₄N₆₉H₄₉, over 150 Å², and 12.8 Å thick. Here only 60 atoms count as its back, and the rest are free. Before the impact, as judged by distance, 1 of the cell's 4 Cl atoms are already bonded to the host (as 1 SiCl), and these molecules or ions lie loose on it: 3 Cl and 1 NH₄.", "known_errors": "This is one trajectory, and no yield or mean. The first collision changes smoothly with the aim and the energy, but what leaves and what damage stays can change wholly with a shift of a few tenths of an Å, as a real surface's vibrations would bring. The surface is undamaged, where one under a plasma is soon disordered. The electrons stay in their ground state, so an ion's neutralisation energy and any heating of the electrons are left out. Along the part of its path that lies no more than 1 Å outside the slab, Lindhard and Scharff's formula puts the projectile's loss to them at 2.4 eV (9% of its energy), which is only a rough guide for so slow an atom, and ignores the slab's gap, which should lessen it. The usual cells' sizes and frictions were tested with the learned potential NEP89 and a ZBL repulsion, on 780 impacts of Ar at 25 to 75 eV on 13 surfaces, against cells of about 800 to 1,500 atoms, which for the amorphous ones were wider but no deeper. The projectile's fate was the same in 97%, and the energy that it kept differed by a mean 0.4% of the impact's. Where either cell lost an atom off its top, both lost as many in about 70%. The counts of broken bonds differed by 28% of their mean. This sort of impact hasn't been checked against measurements.", "doubts": ["Some of these results are doubtful; see the notes after them."], "depths": "Depths count down from the host's top, which is the highest atom of its own elements in the slab at rest, outside any loose molecule, and are negative above that. Bonds are judged by distance.", "first_atoms_near_the_line_of_flight_in_r²SCAN": [{"atom": "H", "depth_Å": -4.34, "off_the_line_by_Å": 1.66, "bonded_to": "1 N", "its_shortest_bond_Å": 1.02, "Bader_charge_e": 0.53}, {"atom": "N", "depth_Å": -3.32, "off_the_line_by_Å": 1.73, "bonded_to": "4 H", "its_shortest_bond_Å": 1.02, "Bader_charge_e": -1.48}, {"atom": "H", "depth_Å": -2.88, "off_the_line_by_Å": 1.34, "bonded_to": "1 N", "its_shortest_bond_Å": 1.06, "Bader_charge_e": 0.58}, {"atom": "H", "depth_Å": -2.95, "off_the_line_by_Å": 1.75, "bonded_to": "1 N", "its_shortest_bond_Å": 1.06, "Bader_charge_e": 0.57}], "outcome_in_r²SCAN": "The Ar is reflected, and keeps 1.81 eV (7.2% of its energy). Nothing else leaves within 377 fs. No bond is left broken or new.", "the_trajectory_in_r²SCAN": {"fs": 377, "steps": 400, "the_projectile's_greatest_depth_Å": 0.63, "its_closest_approaches_Å": {"Cl": 2.48, "H": 1.62, "N": 1.89, "Si": 2.4}, "what_came_clear": [{"what": "Ar", "through": "the top", "clear_after_fs": 343, "kinetic_energy_far_away_eV": 1.81, "degrees_from_the_normal": 9, "turned_by_degrees": 171, "cost_of_the_rest_of_its_way_when_taken_out_eV": 0.04}], "greatest_kinetic_energy_of_one_of_the_slab's_atoms_eV": {"Si": {"in_the_trajectory": 1.45, "from_a_head-on_collision_of_two_free_atoms": 24.24}, "N": {"in_the_trajectory": 5.32, "from_a_head-on_collision_of_two_free_atoms": 19.22}, "H": {"in_the_trajectory": 1.22, "from_a_head-on_collision_of_two_free_atoms": 2.4}, "Cl": {"in_the_trajectory": 1.76, "from_a_head-on_collision_of_two_free_atoms": 24.91}}, "where_the_energy_is_at_the_end_eV": {"the_motion_of_all_that_left": 1.81, "the_motion_of_all_that_stayed": 6.46, "potential_energy": 5.43, "taken_up_by_friction": 12.08, "lost_by_the_total's_error": -0.78}, "some_steps": {"columns": ["fs", "the projectile's depth, Å", "its kinetic energy, eV", "its nearest atom, Å", "the slab's kinetic energy, eV", "the potential energy, eV"], "rows": [[1.2, -6.81, 25.01, "H 2.98", 0.0, -0.01], [7.1, -6.16, 25.0, "H 2.46", 0.0, 0.01], [13.0, -5.51, 24.75, "H 2.05", 0.01, 0.25], [18.9, -4.86, 23.76, "H 1.88", 0.14, 1.1], [25.0, -4.23, 21.98, "H 1.98", 0.85, 2.17], [31.2, -3.61, 20.64, "H 2.00", 2.16, 2.18], [37.7, -2.98, 20.12, "H 2.26", 2.22, 2.63], [44.3, -2.37, 18.91, "H 1.85", 1.76, 4.29], [54.4, -1.56, 11.08, "H 1.78", 5.69, 8.19], [71.3, -0.83, 5.74, "H 2.33", 10.62, 8.6], [137.3, 0.59, 0.89, "N 2.48", 9.01, 13.65], [242.0, -0.41, 0.79, "H 2.35", 6.81, 10.89], [335.2, -2.83, 1.85, "H 2.92", 6.08, 7.01], [376.0, null, null, null, 6.24, 5.69]]}}, "the_hardest_collision": {"about": "The step with the greatest force on the projectile, before anything had left. Its potential energy counts from the slab at rest and the projectile far away, and is a single point in each method on r²SCAN's structures.", "fs": 54.4, "depth_Å": -1.56, "nearest_atom": "H", "distance_Å": 1.78, "r²SCAN_force_eV_per_Å": 15.9, "the_projectile's_kinetic_energy_eV": 11.08, "potential_energy_eV": {"r²SCAN": 8.19, "r²SCAN+rVV10": 8.01, "PBEsol": 7.72, "RPBE": 8.78}, "the_methods'_spread": "1.06 eV, which is 4% of the impact's energy"}, "starting_structure": {"about": "36 atoms at and beneath the first contact, relaxed in r²SCAN. All places are in Cartesian Å, with x and y from the aim, and z from the host's top. The line of flight crosses x = y = 0 at z = -1.43.", "cell": [[-6.579, 11.395, 0.0], [-6.579, -11.395, 0.0], [0.0, 0.0, 26.8]], "r²SCAN_gap_on_these_k-points_eV": 4.69, "atoms": ["H -1.62 -0.35 4.34", "N -1.70 -0.34 3.32", "H -2.63 -0.71 3.00", "H -1.62 0.65 2.95", "H -0.95 -0.95 2.88", "Cl -1.74 2.43 1.99", "Cl 0.25 -2.20 1.86", "H -3.20 1.75 0.72", "H -2.91 -2.44 0.70", "H 0.91 0.11 0.63", "H -0.22 1.30 0.55", "H -1.27 -2.62 0.50", "H -4.10 0.38 0.48", "H 2.17 -2.15 0.40", "H 4.33 0.20 0.14", "N -2.19 -2.76 0.00", "N -3.81 1.26 0.00", "N 0.46 0.76 -0.01", "N 2.81 -2.82 -0.01", "H -2.31 -3.77 -0.21", "H 0.55 -2.15 -0.67", "H -1.35 2.73 -0.70", "H 1.86 1.90 -0.71", "N -1.83 -0.27 -1.32", "Si -0.09 -0.03 -1.43", "Si -2.83 1.10 -1.52", "Si -2.50 -1.82 -1.52", "N 0.56 -1.60 -1.53", "N -1.86 2.48 -1.54", "N 2.41 2.13 -1.55", "N 0.37 3.54 -2.85", "N 0.36 0.75 -2.91", "Si 1.40 2.14 -2.92", "Si 1.07 -2.48 -2.91", "N -2.05 -2.69 -2.93", "Si -0.10 -0.06 -4.37"]}, "notes_on_the_results": {"doubts": ["The total energy rose by up to 0.80 eV (3% of the impact's energy).", "The run reached its limit of steps at 377 fs, while an atom was still fast or loose or might rebound, so more might yet have happened."]}, "run_times": ["r²SCAN relaxation in VASP (167 atoms): 1,066 s on 32 vCPUs (Intel Xeon).", "single points of a free atom or molecule in VASP, in several spin states (r²SCAN) (1 atoms): 32 s on 16 vCPUs (AMD EPYC).", "a leg of a r²SCAN trajectory in VASP, 4 runs (168 atoms): 1,863 to 7,509 s each on 32 vCPUs (AMD EPYC, Intel Xeon).", "single points in VASP (r²SCAN, r²SCAN+rVV10, PBEsol, RPBE), 2 runs (167 to 168 atoms): 344 to 393 s each on 32 vCPUs (AMD EPYC).", "single points of a free atom or molecule in VASP, in several spin states (r²SCAN, r²SCAN+rVV10, PBEsol, RPBE) (1 atoms): 54 s on 16 vCPUs (AMD EPYC).", "r²SCAN single point in VASP, with Bader's charges by critic2 (167 atoms): 221 s on 32 vCPUs (AMD EPYC)."]}